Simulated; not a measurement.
{"material": "Cmcm TiSi₂(021) on P6₃mc MgTe(10-10)", "family": "metals on semiconductors and insulators", "design": {"substrate": "MgTe", "film": "TiSi2 Cmcm", "fit": 1}, "method": "One abrupt interface between two stoichiometric slabs in vacuum, at 0 K, with the film strained to the substrate. Indices are on the axes of each space group's standard setting. Each crystal was relaxed beforehand in r²SCAN+rVV10 in VASP. The learned potential PET-MAD ranked its faces and endings, and with D3 chose the arrangement, and but for magnetic metals and some other magnets set the film's thinning and inner displacements and each slab's far face, which DFT holds as they are. r²SCAN+rVV10 in our DFT code (PAW, 480 eV, dipole correction) relaxed up to 6 Å on each side of the interface, and the same atoms of each slab alone, for up to three pairs of endings. The values are those of the pair with the highest work of separation less the cost of its two cuts, which is the potential's less what the bare slabs gain in DFT. Band edges are those of the unstrained bulk crystals in HSE06, plus any spin–orbit shift from r²SCAN in VASP, lined up by the atoms' potentials in each slab's middle, and followed to the interface along any field there.", "check_against_measurements": {"summary": "The barriers were compared with published measurements on 249 pairs, whatever face was measured and with a pair's two barriers related by its measured gap, and were 0.45 eV off for electrons and 0.53 for holes (root mean square), with the largest misses on wide gaps. Their differences between two substrates under one metal beat predicting none, though for electrons only narrowly without the gaps of over 5 eV, but those between two metals on one substrate didn't: they were 0.44 eV off against 0.38, though 70% of those measured at 0.2 eV or more had the right sign. The works were compared with those of 62 pairs, mostly from liquid drops on ceramics or glass and then raised by 28% (the median by which the solid metals' calculated surface energies exceed their liquids' measured surface tensions), and were 0.76 J/m² too high on average, most of all on nitrides, SiC and diamond, and their differences were worse than predicting none (1.04 against 0.54 J/m²). The dipole is unchecked. Where two metals' barriers were calculated to differ by 0.65 eV or more, the measured difference was typically a third of that, so a ranking of metals is the calculation's, and may not hold in real contacts. The 25 electron barriers that were calculated at 0.6 eV or less, with 1.5 eV or more for holes, were 0.5 eV too low on average. About a fifth of the library was added after this comparison: most of its magnets, ordered alloys and semimetals, every crystal of over 24 atoms, and those with Pr, Nd or a noble gas. Eleven electron barriers with those metals, seven of them Cr's, were then 0.77 eV off, or 0.43 without Cr on BN, which was 2.2 eV too low. Three more were stopped unfinished.", "properties": {"electron barrier": {"bar": "missed, with an error in a change of substrate of 0.63 eV, against a bar of 0.40 and 1.31 for predicting no change", "least_change_taken_as_resolved": "0.65 eV"}, "hole barrier": {"bar": "missed, with an error in a change of substrate of 0.80 eV, against a bar of 0.40 and 1.71 for predicting no change", "least_change_taken_as_resolved": "0.8 eV"}}, "failed": {"a barrier's change between two metals on one substrate": "an error of 0.44 eV, against a bar of 0.40 and 0.38 for predicting no change", "work of separation": "an error in a change of 1.04 J/m², against a bar of 0.45 and 0.54 for predicting no change"}}, "known_limit": "Against measurements of liquid metals on crystals with a gap, this method's works of separation did worse than predicting no change. They are those of ideal, clean faces, and can be many times the measured ones, above all on diamond, SiC and nitrides.", "warnings": ["Nothing tests how far the two crystals would react in time, or whether this interface could be grown. Other faces, endings or oxygen contents can give very different values."], "substrate": {"formula": "MgTe", "space_group": "P6_3mc", "lattice_lengths_A": [4.554, 4.554, 7.436], "face": "(10-10)", "cells_in_the_ending": 1, "outer_planes_before_relaxing": "MgTe, MgTe at 1.3 Å", "on_the_relaxed_bare_face": "each element's outermost atom lies at a depth of 0.0 Å for Te and 0.9 Å for Mg", "hse06_gap_eV": 3.11, "r2scan_rvv10_gap_without_spin_orbit_coupling_eV": 3.15, "spin_orbit_coupling_included": true, "bare_ionisation_energy_eV": 6.28, "bare_electron_affinity_eV": 3.17}, "film": {"formula": "TiSi2", "space_group": "Cmcm", "lattice_lengths_A": [3.522, 13.501, 3.563], "face": "(021)", "cells_in_the_ending": 1, "outer_planes_before_relaxing": "Si, Si at 0.4 Å, Ti₂ at 1.2 Å, Si at 1.9 Å", "on_the_relaxed_bare_face": "each element's outermost atom lies at a depth of 0.0 Å for Si and 1.0 Å for Ti", "note": "The lattice lengths are the unstrained crystal's, and the bare levels the strained film's.", "bare_work_function_eV": 4.88}, "fit": "5 cells of TiSi₂(021) on 4 of MgTe(10-10), with [51-2] along [2-42-3], in 135.5 Å² and 200 atoms; the film is strained by +3.4% and −2.6% in the plane and −0.6% along its normal", "values": {"electron_barrier_eV": 1.49, "hole_barrier_eV": 1.62, "work_of_separation_J_per_m2": 0.66, "shortest_distance_across_A": 2.63, "interface_dipole_eV": 0.22}, "standard_errors": {}, "definitions": {"electron_barrier_eV": "The substrate's conduction edge less the Fermi level.", "hole_barrier_eV": "The Fermi level less the substrate's valence edge.", "work_of_separation_J_per_m2": "The energy to part the interface into two relaxed slabs, with the film still strained.", "shortest_distance_across_A": "The shortest distance between an atom of the substrate and one of the film.", "interface_dipole_eV": "How far joining raises the film's levels against the substrate's, from where a common vacuum level puts them."}, "search": ["the learned potential PET-MAD, with D3's dispersion, relaxed 32 placings, and has a work of separation of 0.84 J/m² for this one", "MgTe ends, before relaxing and in one cell of its face, in MgTe, MgTe at 1.3 Å", "TiSi₂ ends, before relaxing and in one cell of its face, in Si, Si at 0.4 Å, Ti₂ at 1.2 Å, Si at 1.9 Å"], "other_endings": [], "bonding": "shortest distance across 2.63 Å (Si–Mg, the film's atom first); contacts within 1.17 times their covalent radii and 0.7 Å of both atoms' shortest: Si–Mg 5.9 per nm² at 2.63–2.91 Å, Si–Te 3.0 per nm² at 2.75–2.89 Å, Ti–Mg 2.2 per nm² at 2.97–3.09 Å, Ti–Te 3.7 per nm² at 2.98–3.17 Å", "structure": {"cell_A": [[9.109, 7.436, 0.0], [-9.109, 7.436, 0.0], [0.0, 0.0, 44.8]], "symbols": "Mg Te Mg Te Mg Te Mg Te Mg Te Mg Te Mg Te Mg Te Mg Te Mg Te Mg Te Mg Te Mg Te Mg Te Mg Te Mg Te Mg Te Mg Te Mg Te Mg Te Mg Te Mg Te Mg Te Mg Te Mg Te Mg Te Mg Te Mg Te Mg Te Mg Te Mg Te Mg Te Mg Te Mg Te Mg Te Mg Te Mg Te Mg Te Mg Te Mg Te Si Si Ti Ti Si Si Si Si Ti Ti Si Si Si Si Ti Ti Si Si Si Si Ti Ti Si Si Si Si Ti Ti Si Si Si Si Ti Ti Si Si Si Si Ti Ti Si Si Si Si Ti Ti Si Si Si Si Ti Ti Si Si Si Si Ti Ti Si Si Si Si Ti Ti Si Si Si Si Ti Ti Si Si Si Si Ti Ti Si Si Si Si Ti Ti Si Si Si Si Ti Ti Si Si Si Si Ti Ti Si Si Si Si Ti Ti Si Si Si Si Ti Ti Si Si Si Si Ti Ti Si Si Si Si Ti Ti Si Si", "substrate_atoms": 80, "positions_from_the_learned_potential_A": [[0.0, 6.94, 7.96], [-0.0, 11.86, 7.1], [-2.28, 11.19, 8.52], [-2.27, 8.32, 8.65], [-2.28, 7.42, 11.32], [-2.28, 12.07, 11.22], [4.55, 3.74, 12.57], [-4.55, 8.38, 12.57], [-0.0, 7.46, 15.2], [-0.0, 12.1, 15.2], [-2.28, 11.17, 16.51], [-2.28, 8.38, 16.51], [-2.28, 7.46, 19.14], [-2.28, 12.1, 19.14], [4.55, 3.72, 20.39], [-4.54, 8.38, 20.44], [-0.1, 7.43, 23.09], [0.1, 12.13, 22.96], [-2.3, 11.45, 24.16], [-2.27, 8.61, 24.34], [-4.55, 6.94, 7.96], [4.55, 4.42, 7.1], [2.28, 3.75, 8.52], [-6.83, 8.32, 8.65], [-6.83, 7.42, 11.32], [2.28, 4.64, 11.22], [0.0, 3.74, 12.57], [0.0, 0.95, 12.57], [-4.55, 7.46, 15.2], [4.55, 4.66, 15.2], [2.28, 3.74, 16.51], [-6.83, 8.38, 16.51], [-6.83, 7.46, 19.14], [2.28, 4.66, 19.14], [0.0, 3.61, 20.33], [0.01, 0.86, 20.61], [-4.45, 7.44, 23.08], [4.41, 4.69, 22.97], [2.04, 4.09, 24.46], [-6.55, 8.65, 24.37], [4.56, 6.94, 7.96], [-4.56, 4.42, 7.1], [2.28, 11.19, 8.52], [2.28, 8.32, 8.65], [2.28, 7.42, 11.32], [2.28, 12.07, 11.22], [0.0, 11.17, 12.57], [0.0, 8.38, 12.57], [4.55, 7.46, 15.2], [-4.55, 4.66, 15.2], [2.28, 11.17, 16.51], [2.28, 8.38, 16.51], [2.28, 7.46, 19.14], [2.28, 12.1, 19.14], [0.0, 11.15, 20.39], [-0.01, 8.37, 20.45], [4.38, 7.41, 23.33], [-4.45, 4.68, 22.89], [2.46, 11.52, 24.43], [2.02, 8.65, 24.36], [0.0, 14.38, 7.96], [-0.0, 4.42, 7.1], [-2.28, 3.75, 8.52], [6.83, 8.32, 8.65], [6.83, 7.42, 11.32], [-2.28, 4.64, 11.22], [-4.55, 3.74, 12.57], [4.55, 8.38, 12.57], [-0.0, 0.02, 15.2], [-0.0, 4.66, 15.2], [-2.28, 3.74, 16.51], [6.83, 8.38, 16.51], [6.83, 7.46, 19.14], [-2.28, 4.66, 19.14], [4.55, 11.06, 20.34], [4.55, 8.31, 20.59], [-8.94, 7.42, 23.39], [-0.13, 4.67, 22.88], [-2.28, 3.93, 24.55], [6.81, 8.35, 24.56], [1.38, 8.67, 37.7], [1.38, 12.02, 37.3], [-0.44, 7.11, 36.68], [-0.45, 10.2, 36.4], [-0.44, 12.76, 35.83], [1.38, 8.41, 35.39], [1.37, 10.66, 34.62], [-0.44, 6.17, 34.21], [-0.44, 8.7, 33.56], [-0.45, 11.88, 33.28], [1.38, 6.96, 32.67], [1.38, 9.98, 32.3], [1.38, 12.2, 31.48], [-0.43, 7.76, 31.11], [-0.44, 10.27, 30.48], [-0.45, 13.48, 30.2], [1.41, 8.56, 29.56], [1.36, 11.57, 29.17], [-0.42, 6.36, 28.38], [-0.43, 9.31, 27.98], [-0.47, 11.92, 27.44], [1.43, 7.63, 27.08], [1.39, 10.26, 26.67], [1.24, 13.48, 26.03], [5.02, 8.67, 37.7], [-4.09, 4.58, 37.3], [3.2, 7.11, 36.68], [3.2, 10.2, 36.4], [-5.91, 5.32, 35.83], [5.02, 8.41, 35.39], [5.02, 10.66, 34.62], [3.2, 6.17, 34.21], [3.2, 8.7, 33.56], [3.2, 11.88, 33.28], [5.02, 6.96, 32.67], [5.02, 9.98, 32.3], [-4.09, 4.76, 31.48], [3.21, 7.77, 31.11], [3.2, 10.29, 30.49], [-5.93, 6.03, 30.2], [5.05, 8.58, 29.56], [-4.1, 4.11, 29.16], [3.25, 6.37, 28.36], [3.24, 9.39, 27.99], [3.15, 12.0, 27.42], [5.1, 7.69, 27.07], [4.99, 10.35, 26.54], [-4.14, 5.96, 26.05], [-2.27, 8.67, 37.7], [-2.27, 12.02, 37.3], [-4.09, 7.11, 36.68], [-4.09, 10.2, 36.4], [5.02, 5.32, 35.83], [-2.27, 8.41, 35.39], [-2.27, 10.66, 34.62], [-4.09, 6.17, 34.21], [-4.09, 8.7, 33.56], [5.02, 4.45, 33.28], [-2.27, 6.96, 32.67], [-2.27, 9.98, 32.3], [-2.27, 12.2, 31.48], [-4.09, 7.76, 31.11], [-4.09, 10.27, 30.48], [5.03, 6.04, 30.2], [-2.27, 8.54, 29.57], [-2.27, 11.55, 29.18], [-4.11, 6.36, 28.38], [-4.1, 9.31, 27.98], [5.04, 4.49, 27.44], [-2.27, 7.59, 27.09], [-2.27, 10.22, 26.69], [6.84, 5.85, 26.09], [-0.44, 1.23, 37.7], [-0.45, 4.58, 37.3], [6.84, 7.11, 36.68], [-2.27, 2.77, 36.4], [-2.27, 5.32, 35.83], [-0.44, 0.98, 35.39], [-0.45, 3.22, 34.62], [6.84, 6.17, 34.21], [6.84, 8.7, 33.56], [-2.27, 4.45, 33.28], [-0.44, 14.4, 32.67], [-0.44, 2.55, 32.3], [-0.44, 4.76, 31.48], [6.84, 7.78, 31.12], [-2.27, 2.87, 30.5], [-2.27, 6.03, 30.2], [-0.47, 1.14, 29.56], [-0.43, 4.11, 29.16], [6.84, 6.36, 28.38], [-2.27, 2.04, 27.99], [-2.27, 4.57, 27.43], [8.57, 7.68, 27.07], [-0.42, 2.91, 26.52], [-0.39, 5.95, 26.05], [-5.91, 8.67, 37.7], [3.2, 4.58, 37.3], [-7.73, 7.11, 36.68], [1.38, 2.77, 36.4], [1.38, 5.32, 35.83], [-5.91, 8.41, 35.39], [3.2, 3.22, 34.62], [1.38, 13.61, 34.21], [1.38, 1.26, 33.56], [1.38, 4.45, 33.28], [-5.91, 6.96, 32.67], [-5.91, 9.98, 32.3], [3.2, 4.76, 31.48], [-7.74, 7.77, 31.11], [1.37, 2.85, 30.49], [1.4, 6.03, 30.2], [-5.94, 8.56, 29.56], [3.21, 4.13, 29.17], [-7.78, 6.37, 28.36], [1.33, 1.95, 27.99], [1.42, 4.56, 27.42], [-5.95, 7.63, 27.08], [3.18, 2.82, 26.67], [3.33, 6.03, 26.04]], "relaxed_positions_A": [[0.0, 6.94, 7.96], [-0.0, 11.86, 7.1], [-2.28, 11.19, 8.52], [-2.27, 8.32, 8.65], [-2.28, 7.42, 11.32], [-2.28, 12.07, 11.22], [4.55, 3.74, 12.57], [-4.55, 8.38, 12.57], [0.0, 7.46, 15.2], [0.0, 12.1, 15.2], [-2.28, 11.17, 16.51], [-2.28, 8.38, 16.51], [-2.28, 7.46, 19.14], [-2.28, 12.1, 19.14], [4.55, 3.73, 20.38], [-4.54, 8.39, 20.44], [-0.1, 7.54, 23.08], [0.16, 12.14, 22.93], [-2.29, 11.58, 24.11], [-2.27, 8.72, 24.38], [-4.55, 6.94, 7.96], [4.55, 4.42, 7.1], [2.28, 3.75, 8.52], [-6.83, 8.32, 8.65], [-6.83, 7.42, 11.32], [2.28, 4.64, 11.22], [0.0, 3.74, 12.57], [0.0, 0.95, 12.57], [-4.55, 7.46, 15.2], [4.55, 4.66, 15.2], [2.28, 3.74, 16.51], [-6.83, 8.38, 16.51], [-6.83, 7.46, 19.14], [2.28, 4.66, 19.14], [-0.0, 3.67, 20.37], [0.01, 0.9, 20.58], [-4.45, 7.53, 23.09], [4.37, 4.71, 22.94], [2.03, 4.14, 24.5], [-6.58, 8.69, 24.38], [4.56, 6.94, 7.96], [-4.56, 4.42, 7.1], [2.28, 11.19, 8.52], [2.28, 8.32, 8.65], [2.28, 7.42, 11.32], [2.28, 12.07, 11.22], [0.0, 11.17, 12.57], [0.0, 8.38, 12.57], [4.55, 7.46, 15.2], [-4.55, 4.66, 15.2], [2.28, 11.17, 16.51], [2.28, 8.38, 16.51], [2.28, 7.46, 19.14], [2.28, 12.1, 19.14], [0.01, 11.16, 20.38], [-0.01, 8.39, 20.44], [4.41, 7.45, 23.3], [-4.4, 4.76, 22.94], [2.5, 11.58, 24.48], [2.03, 8.69, 24.38], [0.0, 14.38, 7.96], [-0.0, 4.42, 7.1], [-2.28, 3.75, 8.52], [6.83, 8.32, 8.65], [6.83, 7.42, 11.32], [-2.28, 4.64, 11.22], [-4.55, 3.74, 12.57], [4.55, 8.38, 12.57], [0.0, 0.02, 15.2], [0.0, 4.66, 15.2], [-2.28, 3.74, 16.51], [6.83, 8.38, 16.51], [6.83, 7.46, 19.14], [-2.28, 4.66, 19.14], [4.56, 11.11, 20.38], [4.55, 8.34, 20.57], [-8.95, 7.44, 23.31], [-0.16, 4.76, 22.93], [-2.28, 3.85, 24.6], [6.83, 8.26, 24.56], [1.38, 8.59, 37.79], [1.37, 11.94, 37.38], [-0.45, 7.03, 36.76], [-0.45, 10.13, 36.48], [-0.45, 12.68, 35.92], [1.38, 8.33, 35.47], [1.37, 10.58, 34.71], [-0.45, 6.1, 34.3], [-0.45, 8.62, 33.64], [-0.45, 11.8, 33.36], [1.38, 6.88, 32.75], [1.38, 9.91, 32.38], [1.37, 12.12, 31.56], [-0.44, 7.69, 31.16], [-0.45, 10.24, 30.54], [-0.46, 13.42, 30.24], [1.39, 8.53, 29.62], [1.36, 11.55, 29.25], [-0.43, 6.32, 28.44], [-0.44, 9.27, 27.97], [-0.45, 11.93, 27.48], [1.4, 7.61, 27.13], [1.39, 10.21, 26.67], [1.27, 13.47, 26.12], [5.02, 8.59, 37.79], [-4.09, 4.5, 37.38], [3.2, 7.03, 36.76], [3.19, 10.13, 36.48], [-5.91, 5.25, 35.92], [5.02, 8.33, 35.47], [5.02, 10.58, 34.71], [3.2, 6.1, 34.3], [3.2, 8.62, 33.64], [3.2, 11.8, 33.36], [5.02, 6.88, 32.75], [5.02, 9.91, 32.38], [-4.09, 4.68, 31.56], [3.21, 7.71, 31.17], [3.19, 10.25, 30.55], [-5.93, 5.97, 30.26], [5.03, 8.56, 29.61], [-4.1, 4.08, 29.23], [3.23, 6.35, 28.42], [3.24, 9.37, 28.0], [3.13, 11.99, 27.48], [5.09, 7.67, 27.13], [4.96, 10.32, 26.54], [-4.14, 5.88, 26.15], [-2.27, 8.59, 37.79], [-2.27, 11.94, 37.38], [-4.09, 7.03, 36.76], [-4.09, 10.13, 36.48], [5.02, 5.25, 35.92], [-2.27, 8.33, 35.47], [-2.27, 10.58, 34.71], [-4.09, 6.1, 34.3], [-4.09, 8.62, 33.64], [5.02, 4.37, 33.36], [-2.27, 6.88, 32.75], [-2.27, 9.91, 32.38], [-2.27, 12.12, 31.56], [-4.1, 7.69, 31.16], [-4.08, 10.24, 30.54], [5.03, 5.98, 30.25], [-2.27, 8.51, 29.62], [-2.27, 11.55, 29.25], [-4.11, 6.32, 28.44], [-4.1, 9.28, 27.97], [5.02, 4.49, 27.48], [-2.27, 7.55, 27.12], [-2.27, 10.22, 26.69], [6.84, 5.83, 26.12], [-0.45, 1.16, 37.79], [-0.45, 4.5, 37.38], [6.84, 7.03, 36.76], [-2.27, 2.69, 36.48], [-2.27, 5.25, 35.92], [-0.45, 0.9, 35.47], [-0.45, 3.14, 34.71], [6.84, 6.1, 34.3], [6.84, 8.62, 33.64], [-2.27, 4.37, 33.36], [-0.45, 14.32, 32.75], [-0.45, 2.47, 32.38], [-0.45, 4.68, 31.56], [6.84, 7.72, 31.17], [-2.27, 2.84, 30.56], [-2.27, 5.97, 30.27], [-0.46, 1.13, 29.61], [-0.43, 4.08, 29.23], [6.84, 6.35, 28.41], [-2.27, 2.02, 28.0], [-2.27, 4.56, 27.48], [8.59, 7.67, 27.13], [-0.39, 2.88, 26.54], [-0.4, 5.87, 26.15], [-5.91, 8.59, 37.79], [3.2, 4.5, 37.38], [-7.73, 7.03, 36.76], [1.37, 2.69, 36.48], [1.38, 5.25, 35.92], [-5.91, 8.33, 35.47], [3.19, 3.14, 34.71], [1.38, 13.53, 34.3], [1.38, 1.18, 33.64], [1.37, 4.37, 33.36], [-5.91, 6.88, 32.75], [-5.91, 9.91, 32.38], [3.2, 4.68, 31.56], [-7.74, 7.71, 31.17], [1.38, 2.82, 30.55], [1.4, 5.97, 30.26], [-5.93, 8.53, 29.62], [3.21, 4.11, 29.25], [-7.76, 6.35, 28.42], [1.34, 1.94, 28.0], [1.44, 4.55, 27.48], [-5.94, 7.61, 27.13], [3.19, 2.77, 26.67], [3.3, 6.03, 26.12]], "largest_force_eV_per_A": 0.027}, "run_times": ["structure search with the learned potential PET-MAD and D3 (200 atoms): 229 s on 16 vCPUs (Intel Xeon).", "r²SCAN+rVV10 potentials and edges of a bulk crystal in our DFT code (4 atoms): 13 s on 16 vCPUs (AMD EPYC).", "HSE06 band edges of a bulk crystal in our DFT code (4 atoms): 11 s on 16 vCPUs (AMD EPYC).", "r²SCAN+rVV10 relaxation of a slab in our DFT code, 3 runs (80 to 200 atoms): 68 to 1,067 s each on 16 vCPUs (Intel Xeon).", "r²SCAN+rVV10 single point of a slab in our DFT code (200 atoms): 673 s on 60 vCPUs (Intel Xeon).", "r²SCAN+rVV10 single point of a slab in our DFT code, 2 runs (80 to 120 atoms): 204 to 338 s each on 16 vCPUs (Intel Xeon)."]}